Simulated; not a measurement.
{"formula": "Fr2GaF5", "space_group": "P4/mmm", "property": "relaxed structure and formation energy", "method": {"name": "r²SCAN", "program": "dft", "known_error": "On oxides and halides in our tests, it missed measured formation enthalpies by 0.07 eV per atom and volumes by 1% on average."}, "notes": ["A learned potential took the relaxation's first steps, and DFT finished it. No distortion of lower symmetry was looked for, except any that an order of spins or orbitals brings, so the crystal may be unstable against one.", "The values with spin–orbit coupling rest on a further run, with no atom moved. All the others leave it out.", "The hull is built from a list of measured and predicted phases of these elements, in the same method. Most of those were relaxed by a learned potential and then loosely by DFT, which in a few left the potential's cell as it was.", "A label such as F1 counts that element's sites, in the structure's order.", "The formation energy is relative to bcc Fr (a calculated form, as the solid has never been made), α-Ga and F₂ molecules.", "Our list of phases has no other structure of this formula, so none was compared.", "Nearly all the compounds of Fr from which the hull is built are copies of like elements' compounds, so a missing competing phase is likelier than usual.", "Francium has no stable isotope, so this crystal is radioactive.", "The gap of a halide in r²SCAN is typically 25 to 35% too narrow, by our tests.", "With spin–orbit coupling a gap in r²SCAN is usually too narrow, so it needn't be nearer the real one than the gap without."], "values": {"formation_energy_eV_per_atom": -3.003, "energy_above_hull_meV_per_atom": 0, "band_gap_eV": 6.08, "gap_is_direct": false, "least_direct_gap_eV": 6.28, "density_g_per_cm3": 5.55, "volume_Å3_per_atom": 22.85, "magnetic_order": "none", "formation_energy_with_spin_orbit_eV_per_atom": -3.002, "band_gap_with_spin_orbit_eV": 5.97, "least_direct_gap_with_spin_orbit_eV": 5.97, "dimensions_of_bonding": 3, "is_polar": false, "nearest_neighbours_Å": {"Ga–F": 1.87, "Fr–F": 3.16}, "neighbours": {"Fr": "10 F (8 at 3.16 and 2 at 3.37 Å)", "Ga": "6 F (4 at 1.87 and 2 at 2.02 Å) [GaF₆ octahedron]", "F1": "2 Ga at 2.02 Å (180° apart) and 4 Fr at 3.37 Å", "F2": "1 Ga at 1.87 Å and 4 Fr at 3.16 Å"}, "shortest_distances_of_other_pairs_Å": {"Fr–Ga": 3.92}, "lowest_mixture_of_other_formulas": [{"formula": "Fr3Ga2F9", "space_group": "P6_3cm", "share_of_atoms": 0.583, "formation_energy_eV_per_atom": -3.008, "structure_is_by_analogy": true}, {"formula": "Fr3GaF6", "space_group": "Fm-3m", "share_of_atoms": 0.417, "formation_energy_eV_per_atom": -2.981, "structure_is_by_analogy": true}], "energy_above_that_mixture_meV_per_atom": -6}, "structure": {"cell": {"a": 6.734, "c": 4.03}, "sites": [["Fr", "2e", 0, 0.5, 0.5], ["Ga", "1a", 0, 0, 0], ["F", "1b", 0, 0, 0.5], ["F", "4j", 0.1963, 0.1963, 0]], "relaxed_in": "r²SCAN", "before_relaxation": {"source": "a guess, made by putting other elements into another crystal's structure, with its cell estimated from like compounds, by learned potentials and a fit to DFT's volumes", "space_group": "P4/mmm", "cell": {"a": 6.674, "c": 4.07}, "sites": [["Fr", "2e", 0, 0.5, 0.5], ["Ga", "1a", 0, 0, 0], ["F", "1b", 0, 0, 0.5], ["F", "4j", 0.2017, 0.2017, 0]]}}, "notes_on_the_results": {"notes": ["Through its 6 F, Ga shares corners with 2 Ga (Ga–F–Ga 180°). That count leaves out Fr.", "The relaxed crystal is itself among the listed phases, one built by analogy with a form of Cs₂GaF₅.", "No moments survive from a start with parallel spins.", "The band gap is indirect, from M to Γ. The least direct gap lies at Γ."]}, "run_times": {"relaxation_and_ground_state": ["The learned potential PET-MAD, first guess at the structure, which DFT may not use (8 atoms): 17 s on 4 vCPUs (AMD EPYC).", "r²SCAN single point, 3 runs (8 atoms): from 6 s (45 k-points) to 24 s (48 k-points, spin-polarised) on 4 vCPUs, summing to 39 s.", "r²SCAN relaxation (8 atoms, 48 k-points, 5 steps): 35 s on 4 vCPUs (Intel Xeon).", "r²SCAN single point with band energies, 2 runs (8 atoms, 48 k-points): 9 s (bands at 53 k-points) and 13 s (bands at 6 k-points) on 4 vCPUs.", "r²SCAN+SOC single point with band energies (8 atoms, 45 k-points, bands at 12 k-points): 66 s on 4 vCPUs (Intel Xeon).", "r²SCAN+SOC single point with band energies (8 atoms, 45 k-points, with a search for the band edges over many further k-points): 98 s on 16 vCPUs (Intel Xeon).", "Together these used 38 vCPU-minutes."]}}